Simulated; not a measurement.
{"series": "The slip by 1/2[1 1 0] on (0 0 1) in rock-salt crystals", "what_changes": "the crystal", "about": "These values are gathered from the members' own records, and the series may have further members that aren't given here. A pair of members is compared in the methods that have both. The methods disagree on it if two put it in opposite orders, each by more than any stated margin, and it's otherwise too close to tell if one is within that margin. Signs are counted likewise. A percentage is null where the mean size is within the margin. Agreement between methods doesn't show that they're right.", "quantities": [{"quantity": "the highest energy on the straight path, in mJ/m²", "methods_and_checks": ["r²SCAN relaxed a member in the DFT code, with plane waves and PAW, and any other functional is a single point on that structure, scaled to its own volume but for HSE06 and TASK. The energy of slip hasn't been checked against measurements."], "members": [{"member": "MgO", "r2SCAN": 2037.0, "HSE06": 1963.0, "PBEsol": 1922.0, "LDA": 2112.0}, {"member": "ScN", "r2SCAN": 2522.0, "HSE06": 2559.0, "PBEsol": 2492.0, "LDA": 2691.0}, {"member": "TiC", "r2SCAN": 3177.0, "PBEsol": 3172.0, "RPBE": 2800.0, "LDA": 3337.0}, {"member": "TiN", "r2SCAN": 2549.0, "PBEsol": 2520.0, "RPBE": 2074.0, "LDA": 2722.0}, {"member": "ZrC", "r2SCAN": 2916.0, "PBEsol": 2940.0, "RPBE": 2642.0, "LDA": 3059.0}, {"member": "ZrN", "r2SCAN": 2595.0, "PBEsol": 2612.0, "RPBE": 2226.0, "LDA": 2775.0}, {"member": "NbC", "r2SCAN": 2336.0, "PBEsol": 2420.0, "RPBE": 2083.0, "LDA": 2550.0}, {"member": "HfC", "r2SCAN": 3230.0, "PBEsol": 3215.0, "RPBE": 2887.0, "LDA": 3353.0}, {"member": "HfN", "r2SCAN": 2548.0, "PBEsol": 2573.0, "RPBE": 2154.0, "LDA": 2755.0}, {"member": "TaC", "r2SCAN": 2518.0, "PBEsol": 2585.0, "RPBE": 2256.0, "LDA": 2708.0}, {"member": "PbS", "r2SCAN": 258.0, "HSE06": 264.0, "PBEsol": 308.0, "LDA": 329.0}, {"member": "PbSe", "r2SCAN": 274.0, "HSE06": 282.0, "PBEsol": 301.0, "LDA": 323.0}, {"member": "PbTe", "r2SCAN": 264.0, "HSE06": 266.0, "PBEsol": 285.0, "LDA": 311.0}], "agreement": {"margin": 5.0, "all methods": {"on_each_member's_sign": {"agree": 13, "disagree": 0}, "on_each_pair's_order": {"agree": 70, "disagree": 6, "too_close_to_tell": 2}}, "PBEsol against r2SCAN": {"on_each_member's_sign": {"agree": 13, "disagree": 0}, "on_each_pair's_order": {"agree": 72, "disagree": 4, "too_close_to_tell": 2}, "mean_difference": 9.31, "mean_absolute_difference_as_percent_of_the_mean_size": 1.9, "mean_absolute_difference_in_changes_between_members_as_percent_of_their_mean_size": 4.9}, "LDA against r2SCAN": {"on_each_member's_sign": {"agree": 13, "disagree": 0}, "on_each_pair's_order": {"agree": 74, "disagree": 2, "too_close_to_tell": 2}, "mean_difference": 139.0, "mean_absolute_difference_as_percent_of_the_mean_size": 6.6, "mean_absolute_difference_in_changes_between_members_as_percent_of_their_mean_size": 6.0}, "RPBE against r2SCAN": {"on_each_member's_sign": {"agree": 8, "disagree": 0}, "on_each_pair's_order": {"agree": 23, "disagree": 4, "too_close_to_tell": 1}, "mean_difference": -343.0, "mean_absolute_difference_as_percent_of_the_mean_size": 12.6, "mean_absolute_difference_in_changes_between_members_as_percent_of_their_mean_size": 23.8}, "HSE06 against r2SCAN": {"on_each_member's_sign": {"agree": 5, "disagree": 0}, "on_each_pair's_order": {"agree": 9, "disagree": 0, "too_close_to_tell": 1}, "mean_difference": -4.2, "mean_absolute_difference_as_percent_of_the_mean_size": 2.4, "mean_absolute_difference_in_changes_between_members_as_percent_of_their_mean_size": 3.6}}}]}